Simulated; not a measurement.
{"property": "nucleation of a metal on a surface: a small cluster, flat against heaped", "metal": "Mg", "atoms": 5, "substrate": "monolayer h-BN", "series": ["Mg clusters on monolayer h-BN, by the number of atoms", "Clusters of 5 atoms on monolayer h-BN, by the metal", "Clusters of 5 Mg atoms, by the substrate"], "slab": "It's one free-standing layer. Its cell has 50 atoms.", "method": "Plane-wave PAW DFT, with a dipole correction, a 2×2 k-mesh and 0.03 eV of Gaussian smearing, from which the energies are extrapolated to none. r²SCAN+rVV10 (cutoff 510 eV) chose the structures. PBEsol (510 eV) and rev-vdW-DF2 (510 eV) relaxed those again wherever they give a value, with no wider search. Each of these has its own lattice constant. In the DFT code each final energy had a search for lower electronic states with collinear spins, which doesn't try every magnetic order. There is no spin–orbit, zero-point or thermal term, and no vibrations were calculated. The free atom is in each method's lowest state, which needn't be the real atom's.", "search": "The learned potentials PET-MAD-S v1.6.0 and PET-OMat-S v1.0.0 (with D3) and a third one relaxed 470 random, grown and altered starts, and any that split or came within 4.3 Å of its periodic image was dropped. r²SCAN+rVV10 at 450 eV on a 1×1 k-mesh shifted off Γ began to relax 22 of their low structures, and went on with 8, of which 4 had the full settings. A potential also chose some of the relaxations' steps, but every structure here ends on DFT's own forces (at most 0.06 eV/Å, or 0.08 in the other relaxed methods).", "definitions": "A cluster is heaped if an atom sits on top of others, or stands over 1.2 Å above one and clearly further from the slab, so an upright one counts. Any other is called flat, and can be tilted, puckered or even three-dimensional. Either may be a saddle. One under which a bond of the slab has parted counts apart, as reacted. Reactions, alloying and defects weren't searched for. But for their difference, the energies are of the lower of flat and heaped, and a positive binding is a gain.", "known_errors": "This method missed our own marks against measurements. In r²SCAN+rVV10, dimers' binding on metals had a median error of 47% (0.09 eV; always guessing the measured median gives 34%), too strong in 6 of 14, with the right sign in 10 of 11 changes over 0.1 eV. Lone atoms' binding, nearly all on metals, had a median error of 26% (0.53 eV; always guessing the measured median gives 15%), too strong in 21 of 26, with the right sign in 48 of 62 changes over 0.1 eV. Whether the flat cluster of six is the lower gave the observed wetting in 50 of 59 pairs, and wrongly said 'wets' in 9 and 'does not wet' in 0, while guessing that metals alone are wetted gets 50. No nitride, silica or passivated face was among these. A search of twice the effort from another seed, on 25 random pairs of this sort, ended over 0.1 eV lower for 8 of 129 structures and as much higher for 1 (by at most 1.2 eV, or 11% of that one's binding against free atoms). It found 6 forms that the first hadn't, and missed 3. With a denser mesh (and a metal one layer thicker) or a wider sheet, the binding per atom of 12 clusters of four against free atoms moved by at most 0.09 eV (2%). Heaped less flat moved by at most 0.11 eV (10% of its mean size), but for one case whose new search missed the lowest heap, by 2.0 eV.", "doubts": ["Some of these results are doubtful; see the notes after them."], "energies_eV": {"heaped less flat, for the whole cluster (positive if flat is lower)": {"r²SCAN+rVV10": -0.6, "PBEsol": -0.67, "rev-vdW-DF2": -0.36}, "binding per atom, against lone adatoms": {"r²SCAN+rVV10": 0.41, "PBEsol": 0.44, "rev-vdW-DF2": 0.23}, "binding of the last atom, against a lone adatom": {"r²SCAN+rVV10": 0.44, "PBEsol": 0.49, "rev-vdW-DF2": 0.25}, "energy per atom over the bulk metal": {"r²SCAN+rVV10": 1.27, "PBEsol": 1.21, "rev-vdW-DF2": 1.0}, "binding per atom, against free atoms": {"r²SCAN+rVV10": 0.55, "PBEsol": 0.51, "rev-vdW-DF2": 0.37}, "binding against two clusters, of 3 and 2 atoms": {"r²SCAN+rVV10": 1.25, "PBEsol": 1.34, "rev-vdW-DF2": 0.74}}, "agreement_on_the_sign": {"heaped less flat, for the whole cluster (positive if flat is lower)": "all 3 methods agree", "binding per atom, against lone adatoms": "all 3 methods agree"}, "structures_in_r²SCAN+rVV10": {"surface_cell_ang": [[12.5, 0.0], [6.25, 10.82]], "flat": {"shape": "planar", "raised_atoms": 0, "distances_between_neighbours_ang": [3.2, 3.21, 3.21, 3.22, 3.29, 3.29, 3.49], "each_atom's_nearest_in_the_slab_ang": ["N 3.76", "B 3.65", "N 3.56", "B 3.63", "N 3.68"], "heights_over_the_clean_slab's_highest_atom_but_H_ang": [3.6, 3.57, 3.49, 3.59, 3.6], "largest_move_of_a_slab_atom_but_H_ang": 0.03, "bader_charge_e": 0.21, "atoms'_Hirshfeld_moments_muB": [0.0, 0.0, 0.0, 0.0, 0.0], "moment_of_the_cell_muB": 0.0, "highest_filled_and_lowest_empty_level_on_the_mesh_from_the_vacuum_eV": [-3.64, -2.65], "binding_within_the_cluster_lifted_off_and_frozen_eV": 1.4, "binding_of_that_frozen_cluster_to_the_slab_eV": 0.73, "distance_to_its_periodic_image_ang": 6.8, "atoms_from_its_middle_ang": ["Mg 2.40 0.38 0.03", "Mg -0.45 2.40 0.00", "Mg -0.63 -0.89 -0.08", "Mg -3.29 0.90 0.02", "Mg 1.97 -2.79 0.03"], "nearest_slab_atoms_ang": ["N -1.15 -0.78 -3.59", "B -3.65 0.67 -3.59", "B 0.10 -1.50 -3.60", "B 0.10 2.83 -3.59", "N 2.60 -2.94 -3.59", "N -2.40 1.39 -3.59", "N 2.60 1.39 -3.59", "B 1.35 -3.66 -3.59", "N 0.10 1.39 -3.60", "B 1.35 0.67 -3.60", "N -1.15 3.55 -3.58", "B -1.15 0.67 -3.60", "B 2.60 -1.50 -3.59", "B 3.85 0.67 -3.58", "N 1.35 -0.78 -3.60", "B -2.40 -1.50 -3.58", "N -4.90 1.39 -3.58", "N -3.65 -0.78 -3.59"]}, "heaped": {"shape": "three-dimensional", "raised_atoms": 1, "distances_between_neighbours_ang": [2.96, 2.96, 2.96, 3.22, 3.22, 3.22, 3.23, 3.28, 3.29], "each_atom's_nearest_in_the_slab_ang": ["N 3.45", "B 4.23", "B 6.03", "B 4.24", "N 3.48"], "heights_over_the_clean_slab's_highest_atom_but_H_ang": [3.36, 4.15, 5.93, 4.14, 3.36], "largest_move_of_a_slab_atom_but_H_ang": 0.08, "bader_charge_e": 0.16, "atoms'_Hirshfeld_moments_muB": [0.0, 0.2, 0.0, -0.2, 0.0], "moment_of_the_cell_muB": 0.0, "highest_filled_and_lowest_empty_level_on_the_mesh_from_the_vacuum_eV": [-3.74, -2.47], "binding_within_the_cluster_lifted_off_and_frozen_eV": 2.23, "binding_of_that_frozen_cluster_to_the_slab_eV": 0.5, "distance_to_its_periodic_image_ang": 7.0, "atoms_from_its_middle_ang": ["Mg 1.28 0.74 -0.82", "Mg 1.39 -2.38 -0.04", "Mg 0.00 0.00 1.74", "Mg -1.39 2.38 -0.05", "Mg -1.28 -0.75 -0.83"], "nearest_slab_atoms_ang": ["N 1.81 1.03 -4.22", "N -1.94 -1.13 -4.22", "B 0.56 0.31 -4.26", "B -1.94 0.31 -4.24", "B -0.69 -1.86 -4.24", "B 1.81 2.48 -4.20", "B 3.06 0.31 -4.20", "N -0.69 1.03 -4.27", "N 0.56 -1.13 -4.27"]}}, "lone_adatom": {"binding_against_the_free_atom_eV": {"r²SCAN+rVV10": 0.14, "PBEsol": 0.06, "rev-vdW-DF2": 0.15}, "in_r²SCAN+rVV10": {"each_atom's_nearest_in_the_slab_ang": ["N 3.69"], "heights_over_the_clean_slab's_highest_atom_but_H_ang": [3.58], "largest_move_of_a_slab_atom_but_H_ang": 0.05, "bader_charge_e": 0.06, "atoms'_Hirshfeld_moments_muB": [0.0], "moment_of_the_cell_muB": 0.0, "highest_filled_and_lowest_empty_level_on_the_mesh_from_the_vacuum_eV": [-4.77, -1.39]}}, "free_atom's_unpaired_electrons": {"r²SCAN+rVV10": 0.0, "PBEsol": 0.0, "rev-vdW-DF2": 0.0, "HSE06+D3(BJ)": 0.0}, "bulk_metal_cohesive_energy_eV": {"r²SCAN+rVV10": 1.82, "PBEsol": 1.72, "rev-vdW-DF2": 1.37}, "clean_slab_in_r²SCAN+rVV10": {"band_edges_from_the_vacuum_on_a_3x3_mesh_through_Gamma_eV": [-6.04, -0.84]}, "other_runs": "Those of the lone adatom, the clean slab and the other references are in this pair's record of two atoms, and each smaller cluster's in its own.", "notes_on_the_results": {"doubts": ["With 4 and 5 Mg a learned potential gave a lower structure that came too near its periodic image, such as an endless chain, so a larger cell may hold a lower and longer shape.", "The program questioned the state or energy of the flat cluster of 4 in HSE06+D3(BJ) (dispersion_reference_change)."]}, "run_times": ["relaxations with a learned potential, and not DFT, 5 runs (55 atoms): 1 to 30 s each on one shared H100.", "search for a cluster's structures on the learned potential PET-MAD-S v1.6.0 (55 atoms): 231 s on 8 vCPUs (Intel Xeon).", "search for a cluster's structures on the learned potential PET-OMat-S v1.0.0 (55 atoms): 338 s on 8 vCPUs (AMD EPYC).", "r²SCAN+rVV10 points of a first look at a cluster, in the DFT code, 6 runs (55 atoms): 53 to 164 s each on 8 vCPUs (AMD EPYC, Intel Xeon).", "r²SCAN+rVV10 points of a first look at a cluster (first steps chosen on PET-MAD-S v1.6.0, corrected to them), in the DFT code, 4 runs (55 atoms): 83 to 431 s each on 8 vCPUs (Intel Xeon).", "r²SCAN+rVV10 points of a first look at a cluster (first steps chosen on PET-OMat-S v1.0.0, corrected to them), in the DFT code, 12 runs (55 atoms): 57 to 281 s each on 8 vCPUs (AMD EPYC, Intel Xeon).", "r²SCAN+rVV10 points that relax a cluster (first steps chosen on PET-OMat-S v1.0.0, corrected to them), in the DFT code, 4 runs (55 atoms): 43 to 1,255 s each on 8 vCPUs (AMD EPYC, Intel Xeon).", "r²SCAN+rVV10 points that relax a cluster, in the DFT code, 2 runs (55 atoms): 13 to 77 s each on 8 vCPUs (AMD EPYC, Intel Xeon).", "r²SCAN+rVV10 points that relax a cluster (first steps chosen on PET-MAD-S v1.6.0, corrected to them), in the DFT code (55 atoms): 25 s on 8 vCPUs (AMD EPYC).", "r²SCAN+rVV10 points that relax a cluster, with the search for lower states (first steps chosen on PET-OMat-S v1.0.0, corrected to them), in the DFT code, 2 runs (55 atoms): 91 to 956 s each on 16 vCPUs (AMD EPYC, Intel Xeon).", "r²SCAN+rVV10 points that relax a cluster, with the search for lower states, in the DFT code, 2 runs (55 atoms): 248 to 326 s each on 16 vCPUs (AMD EPYC, Intel Xeon).", "PBEsol points that relax a cluster, with the search for lower states (first steps chosen on PET-OMat-S v1.0.0, corrected to them), in the DFT code (55 atoms): 88 s on 16 vCPUs (Intel Xeon).", "rev-vdW-DF2 points that relax a cluster, with the search for lower states (first steps chosen on PET-OMat-S v1.0.0, corrected to them), in the DFT code (55 atoms): 46 s on 16 vCPUs (AMD EPYC).", "r²SCAN+rVV10 single points of a cluster lifted off its slab, with the search for lower states, in the DFT code, 2 runs (5 atoms): 166 to 183 s each on 8 vCPUs (AMD EPYC 9755).", "PBEsol points that relax a cluster, with the search for lower states, in the DFT code (55 atoms): 160 s on 16 vCPUs (Intel Xeon).", "rev-vdW-DF2 points that relax a cluster, with the search for lower states, in the DFT code (55 atoms): 104 s on 16 vCPUs (AMD EPYC)."]}